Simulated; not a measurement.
{"formula": "SrCaB2O5", "space_group": "Pbca", "property": "orbital make-up of the electronic states", "method": {"name": "r²SCAN, with Löwdin's projections of the states", "program": "our DFT code", "known_error": "In our tests on 61 crystals, our DFT code and VASP agreed within 0.05 eV on a centre and 1 point on a share nine times in ten, but another choice of orbitals often changes a share by 10 to 60% of itself, and typically moves a centre by 0.1 eV, or by 0.3 for an early metal's d and 0.7 for a metal's p."}, "notes": ["Our DFT code projects the states on free atoms' orbitals, made orthogonal by Löwdin's method, and our own script averages over energy, so counts and shares are approximate.", "A shell's centre is the mean energy of the middle 80% of its filled states, over all its element's atoms, and its marks are the means around their 10% and 90% points. Its count includes its share of the bonds, so a formally empty shell has one too.", "What a shell has below the lowest energy that is counted, as in the 2s bands of N, O and F, is left out, so its count can be short.", "Energies are from the valence-band top, and states are counted down to −12 eV. A shell may have gaps between its marks, so its centre is a mean and needn't be a level. Weight in a distant band can pull a mark far out, and the centre too.", "The shares of the highest filled and the lowest empty state are means over any states that are degenerate with them. Those within 0.3 eV can differ, since a flatter band nearby can outweigh that state.", "The empty d shells of Sr and Ca are projected on for the shares, and not for the counts.", "The d shells of Sr and Ca are wide enough to take in part of the neighbours' states, so their weight in the filled states can be too high.", "The remaining notes are on the crystal's structure and ground state.", "The gap in r²SCAN is typically 20 to 30% too narrow, by our tests."], "caution": "Some of these results are doubtful; see the notes after them.", "values": {"filled_shells": {"B 2p": {"electrons_per_atom": 1.1, "centre_eV": -4.1, "lower_mark_eV": -6.7, "upper_mark_eV": -2.5}, "O 2p": {"electrons_per_atom": 5.1, "centre_eV": -2.33, "lower_mark_eV": -5.4, "upper_mark_eV": -0.4}}, "shares_within_0.3_eV_of_the_valence_band_top_percent": {"O 2p": 95, "Sr 4d": 2, "Ca 3d": 1, "the rest": 2}, "shares_within_0.3_eV_of_the_conduction_band_bottom_percent": {"Ca 3d": 5, "Sr 4d": 4, "O 2p": 3, "B 2p": 2, "the rest": 85}, "shares_of_the_highest_filled_state_percent": {"O 2p": 97, "Ca 3d": 1, "the rest": 1}, "shares_of_the_lowest_empty_state_percent": {"Ca 3d": 4, "Sr 4d": 3, "B 2p": 2, "O 2p": 1, "the rest": 89}}, "structure": {"cell": {"a": 5.86, "b": 12.705, "c": 12.147}, "sites": [["Sr", "8c", 0.1131, 0.0845, 0.1205], ["Ca", "8c", 0.122, 0.2377, 0.868], ["B", "8c", 0.1188, 0.1756, 0.6108], ["B", "8c", 0.1236, 0.5128, 0.8793], ["O", "8c", 0.0032, 0.7298, 0.8124], ["O", "8c", 0.0879, 0.066, 0.6017], ["O", "8c", 0.1071, 0.0831, 0.3307], ["O", "8c", 0.1779, 0.0591, 0.911], ["O", "8c", 0.2271, 0.7249, 0.5447]], "relaxed_in": "r²SCAN", "starting_structure": "a guess, made by putting other elements into another crystal's structure, and relaxing or resizing it with learned potentials"}, "ground_state": {"method": "r²SCAN", "program": "our DFT code", "energy_above_hull_meV_per_atom": 0, "magnetic_order": "none"}, "notes_on_the_results": {"notes": ["The rest of the states lies in shells that aren't named, such as most elements' outer s, or in no orbital, as between the atoms. At the conduction-band bottom it is so large that the named shells are a poor description. Most metals' empty p shells aren't projected on, so their neighbours' counts and shares take in part of that weight."]}, "run_times": {"this_property": ["Our DFT code, r²SCAN single point with density of states, 2 runs (72 atoms, 45 k-points, 250-point k-mesh for the density of states): 3.1 to 3.7 min each on 16 vCPUs (AMD EPYC).", "Of these, the runs added for the analysis of the shells (methods run: r²SCAN) used 49 vCPU-minutes.", "Of these, the runs added for the analysis of the band edges (methods run: r²SCAN) used 60 vCPU-minutes.", "A calculation may also rest on runs that weren't added for it."]}}